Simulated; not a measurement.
{"formula": "Ra2SrTi3O9", "space_group": "Cmm2", "property": "effective masses", "method": {"name": "r²SCAN without spin–orbit coupling or phonons, as the bare bands' conductivity masses, averaged over each edge's carriers at 300 K", "program": "The DFT code and BoltzTraP2 26.3.1", "known_error": "In our tests against HSE06 with spin–orbit coupling, r²SCAN's mean masses were 8% off for the electrons of 12 semiconductors and 13% off for the holes of nine, which were mostly too light."}, "notes": ["A carrier's mass is the harmonic mean over directions.", "The distance to the next band is the least at one k-point, among the states within 0.1 eV of the edge.", "Values are capped at 50 mₑ. A heavier mass is only rough, and the interpolation's noise can make it far too light.", "Coordinates of k are in the reciprocal axes of the conventional cell.", "The remaining notes are on the crystal's structure and ground state.", "Nearly all the compounds of Ra from which the hull is built are copies of like elements' compounds, so a missing competing phase is likelier than usual.", "The gap in r²SCAN is typically 20 to 30% too narrow, by our tests."], "structure": {"cell": {"a": 5.621, "b": 16.806, "c": 4.193}, "sites": [["Ra", "4e", 0, 0.3324, 0], ["Sr", "2a", 0, 0, 0.0282], ["Ti", "2b", 0, 0.5, 0.522], ["Ti", "4e", 0, 0.1634, 0.5229], ["O", "2b", 0, 0.5, 0.9516], ["O", "4c", 0.25, 0.25, 0.483], ["O", "4e", 0, 0.1598, 0.9532], ["O", "8f", 0.2462, 0.0811, 0.4691]], "relaxed_in": "r²SCAN", "starting_structure": "a guess, made by putting other elements into another crystal's structure, with its cell estimated from like compounds, by learned potentials and a fit to DFT's volumes"}, "values": {"electron_mass_mₑ": 0.75, "electron_masses_by_direction_mₑ": {"along a": 0.5, "along b": 0.51, "along c": 21}, "electron_density_of_states_mass_mₑ": 1.6, "effective_density_of_conduction_states_at_300_K_per_cm3": 4.9e+19, "conduction_bottom_at": "Γ", "distance_to_the_next_conduction_band_eV": 0.54, "hole_mass_mₑ": 1.7, "hole_masses_by_direction_mₑ": {"along a": 1.1, "along b": 1.2, "along c": "over 50"}, "hole_density_of_states_mass_mₑ": 4.3, "effective_density_of_valence_states_at_300_K_per_cm3": 2.3e+20, "valence_top_at": "zone-boundary point k = (0, 1, 0.5)", "distance_to_the_next_valence_band_eV": 0.24}, "ground_state": {"method": "r²SCAN", "program": "dft", "energy_above_hull_meV_per_atom": 17, "magnetic_order": "none"}, "notes_on_the_results": {"notes": ["Holes, whose edge lies at the zone-boundary point k = (0, 1, 0.5): 1.13 mₑ along a, 1.19 along b and 490 along c, with a harmonic mean of 1.73. Their density-of-states mass, with all bands and valleys, is 4.33 mₑ. At the edge's own wavevector, the next band lies 0.49 eV lower. Among the states within 0.1 eV of the edge, that vertical distance falls to about 0.24 eV."]}, "run_times": {"this_property": ["r²SCAN single point with band energies, 2 runs (15 atoms, 48 k-points): 24 s (bands at 1 k-point) and 67 s (bands at 56 k-points) on 4 vCPUs (Intel Xeon).", "r²SCAN single point with band energies, 4 runs (15 atoms, 48 k-points): from 35 s (bands at 237 k-points) to 56 s (bands at 320 k-points) on 16 vCPUs (Intel Xeon), summing to 2.9 min.", "BoltzTraP2, band interpolation and Boltzmann transport (15 atoms, 4 bands, 499 irreducible k-points): 4 s on 4 vCPUs (AMD EPYC).", "Together these used 53 vCPU-minutes."]}}